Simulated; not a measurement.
{"material": "P6₃/mmc Hf(0001) on P3₁21 BaZnO₂(0001)", "family": "metals on semiconductors and insulators", "design": {"substrate": "BaZnO2", "film": "Hf", "fit": 1}, "method": "One abrupt interface between two stoichiometric slabs in vacuum, at 0 K, with the film strained to the substrate. Each crystal was relaxed beforehand in r²SCAN+rVV10 in VASP. The learned potential PET-MAD ranked its faces and endings, and with D3 chose the arrangement, and but for a ferromagnet set the film's thinning and inner displacements and each slab's far face, which DFT holds as they are. r²SCAN+rVV10 in our DFT code (PAW, 480 eV, dipole correction) relaxed up to 6 Å on each side of the interface, and the same atoms of each slab alone, for up to three pairs of endings. The values are those of the pair with the highest work of separation less what its two cuts cost in the potential. Band edges are those of the unstrained bulk crystals in HSE06, plus any spin–orbit shift from r²SCAN in VASP, lined up by the atoms' potentials in each slab's middle, and followed to the interface along any field there.", "check_against_measurements": {"summary": "The barriers were compared with published measurements on 249 pairs, whatever face was measured and with a pair's two barriers related by its measured gap, and were 0.45 eV off for electrons and 0.53 for holes (root mean square), with the largest misses on wide gaps. Their differences between two substrates under one metal beat predicting none, though for electrons only narrowly without the gaps of over 5 eV, but those between two metals on one substrate didn't: they were 0.44 eV off against 0.38, though 70% of those measured at 0.2 eV or more had the right sign. The works were compared with those of 62 pairs, mostly from liquid drops on ceramics or glass and then raised by 28% (the median by which the solid metals' calculated surface energies exceed their liquids' measured surface tensions), and were 0.76 J/m² too high on average, most of all on nitrides, SiC and diamond, and their differences were worse than predicting none (1.04 against 0.54 J/m²). The dipole is unchecked. Where two metals' barriers were calculated to differ by 0.65 eV or more, the measured difference was typically a third of that, so a ranking of metals is the calculation's, and may not hold in real contacts. The 25 electron barriers that were calculated at 0.6 eV or less, with 1.5 eV or more for holes, were 0.5 eV too low on average. About a fifth of the library was added after this comparison: most of its magnets, ordered alloys and semimetals, every crystal of over 24 atoms, and those with Pr, Nd or a noble gas. Eleven electron barriers with those metals, seven of them Cr's, were then 0.77 eV off, or 0.43 without Cr on BN, which was 2.2 eV too low. Three more were stopped unfinished.", "properties": {"electron barrier": {"bar": "missed, with an error in a change of substrate of 0.63 eV, against a bar of 0.40 and 1.31 for predicting no change", "least_change_taken_as_resolved": "0.65 eV"}, "hole barrier": {"bar": "missed, with an error in a change of substrate of 0.80 eV, against a bar of 0.40 and 1.71 for predicting no change", "least_change_taken_as_resolved": "0.8 eV"}}, "failed": {"a barrier's change between two metals on one substrate": "an error of 0.44 eV, against a bar of 0.40 and 0.38 for predicting no change", "work of separation": "an error in a change of 1.04 J/m², against a bar of 0.45 and 0.54 for predicting no change"}}, "warnings": ["BaZnO₂'s bare levels, and so the dipole, are those of its partly filled plane, and may be far from a real surface's.", "Nothing tests whether the two crystals would react, or whether this interface could be grown. Other faces, endings or oxygen contents can give very different values."], "caution": "Some of these results are doubtful; see the notes after them.", "substrate": {"formula": "BaZnO2", "space_group": "P3_121", "lattice_lengths_A": [5.863, 5.863, 6.701], "face": "(0001)", "cells_in_the_ending": 2, "outer_planes_before_relaxing": "O, Zn₂ at 0.8 Å, Ba₂O₂ at 1.8 Å, O₂ at 2.2 Å", "hse06_gap_eV": 3.98, "spin_orbit_coupling_included": true, "bare_ionisation_energy_eV": 5.79, "bare_electron_affinity_eV": 1.81}, "film": {"formula": "Hf", "space_group": "P6_3/mmc", "lattice_lengths_A": [3.183, 3.183, 5.022], "face": "(0001)", "cells_in_the_ending": 1, "outer_planes_before_relaxing": "Hf, Hf at 2.5 Å", "bare_work_function_eV": 4.53}, "fit": "13 cells of Hf(0001) on 4 of BaZnO₂(0001), with [2-750] along [1-210], in 119.1 Å² and 209 atoms; the film is strained by +2.2% and +2.2% in the plane and −0.7% along its normal", "values": {"electron_barrier_eV": 0.53, "hole_barrier_eV": 3.45, "work_of_separation_J_per_m2": 3.28, "shortest_distance_across_A": 2.04, "interface_dipole_eV": 2.19}, "standard_errors": {}, "definitions": {"electron_barrier_eV": "The substrate's conduction edge less the Fermi level.", "hole_barrier_eV": "The Fermi level less the substrate's valence edge.", "work_of_separation_J_per_m2": "The energy to part the interface into two relaxed slabs, with the film still strained.", "shortest_distance_across_A": "The shortest distance between an atom of the substrate and one of the film.", "interface_dipole_eV": "How far joining raises the film's levels against the substrate's, from where a common vacuum level puts them."}, "search": ["the learned potential PET-MAD, with D3's dispersion, relaxed 96 placings of 3 pairs of endings, and has a work of separation of 3.29 J/m² for this one", "BaZnO₂(0001) is made neutral by a partly filled outer plane, and ends, before relaxing and in 2 cells of its face, in O, Zn₂ at 0.8 Å, Ba₂O₂ at 1.8 Å, O₂ at 2.2 Å", "Hf ends, before relaxing and in one cell of its face, in Hf, Hf at 2.5 Å"], "other_endings": ["in the same DFT with BaZnO₂ ending in BaO₂, Zn₂ at 1.1 Å, Ba₂O₂ at 2.1 Å, O₂ at 2.5 Å, which ranks 0.70 J/m² behind: electron barrier 1.32 eV, hole barrier 2.66 eV, dipole +1.85 eV and work of separation 2.50 J/m²", "in the same DFT with BaZnO₂ ending in Ba₂O, O₂ at 0.6 Å, Zn₂ at 1.4 Å, Ba₂O₂ at 2.4 Å, which ranks 1.08 J/m² behind: electron barrier 0.26 eV, hole barrier 3.72 eV, dipole +3.90 eV and work of separation 2.19 J/m²"], "bonding": "shortest distance across 2.04 Å (Hf–O, the film's atom first); contacts within 1.17 times their covalent radii and 0.7 Å of both atoms' shortest: Hf–O 10.9 per nm² at 2.04–2.16 Å, Hf–Zn 4.2 per nm² at 2.72–2.81 Å", "structure": {"cell_A": [[5.863, 10.155, 0.0], [-11.726, 0.0, 0.0], [0.0, 0.0, 44.8]], "symbols": "O Ba Ba O O Zn Zn O O Ba Ba O O Zn Zn O O Ba Ba O O Zn Zn O O Ba Ba O O Zn Zn O O Ba Ba O O Zn Zn O O Ba Ba O O Zn Zn O O Ba Ba O O Zn Zn O O Ba Ba O O Zn Zn O O Ba Ba O O Zn Zn O O Ba Ba O O Zn Zn O O Ba Ba O O Zn Zn O O Ba Ba O O Zn Zn O O Ba Ba O O Zn Zn O O Ba Ba O O Zn Zn O O Ba Ba O O Zn Zn O O Ba Ba O O Zn Zn O O Ba Ba O O Zn Zn O O Ba Ba O O Zn Zn O Hf Hf Hf Hf Hf Hf Hf Hf Hf Hf Hf Hf Hf Hf Hf Hf Hf Hf Hf Hf Hf Hf Hf Hf Hf Hf Hf Hf Hf Hf Hf Hf Hf Hf Hf Hf Hf Hf Hf Hf Hf Hf Hf Hf Hf Hf Hf Hf Hf Hf Hf Hf Hf Hf Hf Hf Hf Hf Hf Hf Hf Hf Hf Hf Hf", "substrate_atoms": 144, "positions_from_the_learned_potential_A": [[-5.39, 2.33, 6.85], [-9.99, 0.1, 7.01], [-0.55, 4.64, 6.77], [-2.39, 3.7, 7.84], [-5.24, 8.07, 7.38], [-0.93, 8.24, 8.31], [-4.1, 3.04, 8.1], [-2.22, 9.53, 8.69], [-5.19, 4.42, 9.0], [-1.06, 1.91, 9.14], [-3.9, 6.72, 9.22], [-4.24, 1.46, 9.42], [-1.31, 6.75, 9.53], [2.48, 10.13, 10.27], [-0.6, 5.14, 10.31], [-4.19, 8.64, 11.15], [-1.35, 3.64, 11.24], [-0.97, 8.45, 11.53], [-3.97, 3.33, 11.39], [-2.09, 0.65, 11.66], [-5.05, 5.74, 11.69], [-1.22, 2.1, 12.54], [-4.15, 7.18, 12.54], [-2.42, 7.22, 13.38], [-5.35, 2.15, 13.38], [-9.7, -0.0, 13.66], [-0.9, 5.08, 13.66], [-2.42, 2.93, 13.94], [-5.35, 8.01, 13.94], [-1.22, 8.05, 14.78], [-4.15, 2.97, 14.78], [-2.11, 9.52, 15.62], [-5.04, 4.44, 15.62], [-1.01, 1.76, 15.89], [-3.94, 6.83, 15.89], [-4.26, 1.51, 16.17], [-1.33, 6.59, 16.17], [-3.43, -0.0, 17.01], [-0.5, 5.08, 17.01], [-4.26, 8.64, 17.85], [-1.33, 3.56, 17.85], [-1.01, 8.4, 18.13], [-3.94, 3.32, 18.13], [-2.11, 0.63, 18.41], [-5.04, 5.71, 18.41], [-1.22, 2.1, 19.24], [-4.15, 7.18, 19.24], [-2.42, 7.22, 20.08], [-5.35, 2.15, 20.08], [-9.7, -0.0, 20.36], [-0.9, 5.08, 20.36], [-2.42, 2.93, 20.64], [-5.35, 8.01, 20.64], [-1.2, 8.02, 21.45], [-4.13, 3.01, 21.46], [-1.94, 9.56, 22.21], [-4.91, 4.53, 22.26], [-0.99, 1.66, 22.49], [-3.93, 7.0, 22.57], [-4.11, 1.58, 22.94], [-1.27, 6.61, 23.01], [2.1, 10.04, 23.61], [-0.57, 5.05, 23.87], [-4.19, 8.81, 24.55], [-1.2, 3.31, 24.4], [-1.49, 8.83, 24.61], [-3.67, 3.66, 24.73], [3.37, 9.45, 27.01], [-5.04, 6.06, 24.78], [-0.49, 2.17, 25.93], [-4.37, 7.41, 25.96], [-1.97, 7.92, 27.09], [0.48, 2.33, 6.85], [-4.13, 0.1, 7.01], [-6.42, 4.64, 6.77], [-8.25, 3.7, 7.84], [0.63, 8.07, 7.38], [-6.8, 8.24, 8.31], [-9.97, 3.04, 8.1], [3.65, 9.53, 8.69], [0.68, 4.42, 9.0], [-6.92, 1.91, 9.14], [1.96, 6.72, 9.22], [-10.1, 1.46, 9.42], [-7.17, 6.75, 9.53], [-3.39, 10.13, 10.27], [-6.46, 5.14, 10.31], [1.67, 8.64, 11.15], [-7.22, 3.64, 11.24], [-6.83, 8.45, 11.53], [1.89, 3.33, 11.39], [-7.96, 0.65, 11.66], [0.81, 5.74, 11.69], [-7.08, 2.1, 12.54], [1.72, 7.18, 12.54], [3.44, 7.22, 13.38], [0.51, 2.15, 13.38], [2.03, 10.15, 13.66], [-6.77, 5.08, 13.66], [-8.29, 2.93, 13.94], [0.51, 8.01, 13.94], [-7.08, 8.05, 14.78], [1.72, 2.97, 14.78], [3.75, 9.52, 15.62], [0.82, 4.44, 15.62], [-6.88, 1.76, 15.89], [1.92, 6.83, 15.89], [-10.12, 1.51, 16.17], [-7.19, 6.59, 16.17], [-9.3, -0.0, 17.01], [-6.36, 5.08, 17.01], [1.6, 8.64, 17.85], [-7.19, 3.56, 17.85], [4.85, 8.4, 18.13], [1.92, 3.32, 18.13], [-7.98, 0.63, 18.41], [0.82, 5.71, 18.41], [-7.08, 2.1, 19.24], [1.72, 7.18, 19.24], [3.44, 7.22, 20.08], [0.51, 2.15, 20.08], [2.03, 10.15, 20.36], [-6.77, 5.08, 20.36], [-8.29, 2.93, 20.64], [0.51, 8.01, 20.64], [4.62, 8.01, 21.49], [-10.02, 2.94, 21.51], [3.69, 9.4, 22.54], [0.82, 4.45, 22.39], [-6.87, 1.71, 22.45], [1.81, 6.8, 22.47], [-10.02, 1.57, 23.04], [-7.32, 6.47, 22.8], [-10.58, 0.5, 24.74], [-6.27, 5.09, 23.63], [1.34, 8.52, 24.34], [-6.97, 3.44, 24.34], [4.59, 8.08, 24.82], [-9.53, 3.61, 24.55], [-8.76, 0.8, 27.02], [0.61, 5.58, 25.48], [-6.54, 3.18, 26.16], [1.16, 7.54, 25.98], [-7.52, 6.45, 27.11], [-2.57, 6.11, 38.03], [-3.92, 7.42, 35.64], [-2.57, 6.12, 33.09], [-3.89, 7.42, 30.57], [-2.57, 6.14, 28.08], [-1.67, 2.99, 38.03], [-3.02, 4.29, 35.64], [-1.67, 2.99, 33.09], [-3.04, 4.36, 30.63], [-1.75, 3.07, 28.25], [-4.83, 3.77, 38.03], [-6.18, 5.07, 35.64], [-4.82, 3.77, 33.09], [-6.25, 5.05, 30.58], [-4.79, 3.73, 28.27], [5.09, 10.02, 38.03], [-2.12, 1.17, 35.64], [5.1, 10.02, 33.09], [-2.16, 1.17, 30.52], [5.06, 10.1, 28.05], [-3.92, 0.64, 38.03], [-5.28, 1.95, 35.64], [-3.92, 0.65, 33.09], [-5.26, 1.88, 30.57], [-3.86, 0.64, 27.92], [-7.08, 1.42, 38.03], [-8.43, 2.73, 35.64], [-7.08, 1.43, 33.09], [-8.45, 2.73, 30.53], [-7.09, 1.35, 28.13], [-5.73, 6.89, 38.03], [4.65, 8.2, 35.64], [-5.73, 6.9, 33.09], [4.65, 8.25, 30.57], [-5.77, 6.83, 28.22], [2.84, 7.67, 38.03], [1.49, 8.98, 35.64], [2.84, 7.68, 33.09], [1.51, 9.03, 30.58], [2.89, 7.74, 28.16], [-0.32, 8.45, 38.03], [-1.67, 9.76, 35.64], [-0.32, 8.46, 33.09], [-1.73, 9.75, 30.59], [-0.32, 8.46, 28.26], [-3.47, 9.23, 38.03], [-10.69, 0.38, 35.64], [-3.47, 9.24, 33.09], [-10.7, 0.41, 30.49], [-3.45, 9.2, 28.02], [-7.98, 4.55, 38.03], [2.39, 5.85, 35.64], [-7.98, 4.56, 33.09], [2.34, 5.88, 30.54], [-8.05, 4.66, 28.09], [0.59, 5.33, 38.03], [-0.77, 6.63, 35.64], [0.59, 5.34, 33.09], [-0.74, 6.55, 30.53], [0.55, 5.21, 27.47], [-10.24, 2.2, 38.03], [0.14, 3.51, 35.64], [-10.24, 2.21, 33.09], [0.21, 3.53, 30.51], [-10.16, 2.14, 27.93]], "relaxed_positions_A": [[-5.39, 2.33, 6.85], [-9.99, 0.1, 7.01], [-0.55, 4.64, 6.77], [-2.39, 3.7, 7.84], [-5.24, 8.07, 7.38], [-0.93, 8.24, 8.31], [-4.1, 3.04, 8.1], [-2.22, 9.53, 8.69], [-5.19, 4.42, 9.0], [-1.06, 1.91, 9.14], [-3.9, 6.72, 9.22], [-4.24, 1.46, 9.42], [-1.31, 6.75, 9.53], [2.48, 10.13, 10.27], [-0.6, 5.14, 10.31], [-4.19, 8.64, 11.15], [-1.35, 3.64, 11.24], [-0.97, 8.45, 11.53], [-3.97, 3.33, 11.39], [-2.09, 0.65, 11.66], [-5.05, 5.74, 11.69], [-1.22, 2.1, 12.54], [-4.15, 7.18, 12.54], [-2.42, 7.22, 13.38], [-5.35, 2.15, 13.38], [-9.7, 0.0, 13.66], [-0.9, 5.08, 13.66], [-2.42, 2.93, 13.94], [-5.35, 8.01, 13.94], [-1.22, 8.05, 14.78], [-4.15, 2.97, 14.78], [-2.11, 9.52, 15.62], [-5.04, 4.44, 15.62], [-1.01, 1.76, 15.89], [-3.94, 6.83, 15.89], [-4.26, 1.51, 16.17], [-1.33, 6.59, 16.17], [-3.43, 0.0, 17.01], [-0.5, 5.08, 17.01], [-4.26, 8.64, 17.85], [-1.33, 3.56, 17.85], [-1.01, 8.4, 18.13], [-3.94, 3.32, 18.13], [-2.11, 0.63, 18.41], [-5.04, 5.71, 18.41], [-1.22, 2.1, 19.24], [-4.15, 7.18, 19.24], [-2.42, 7.22, 20.08], [-5.35, 2.15, 20.08], [-9.7, 0.0, 20.36], [-0.9, 5.08, 20.36], [-2.42, 2.93, 20.64], [-5.35, 8.01, 20.64], [-1.2, 8.02, 21.47], [-4.13, 3.0, 21.47], [-1.92, 9.57, 22.19], [-4.97, 4.51, 22.23], [-0.99, 1.69, 22.51], [-3.93, 6.97, 22.58], [-4.13, 1.56, 22.93], [-1.26, 6.62, 23.02], [2.12, 10.05, 23.63], [-0.6, 5.07, 23.94], [-4.08, 8.76, 24.59], [-1.2, 3.32, 24.45], [-1.48, 8.85, 24.62], [-3.69, 3.64, 24.75], [3.36, 9.44, 27.1], [-5.01, 6.02, 24.73], [-0.56, 2.03, 25.94], [-4.39, 7.34, 25.98], [-1.98, 7.93, 27.12], [0.48, 2.33, 6.85], [-4.13, 0.1, 7.01], [-6.42, 4.64, 6.77], [-8.25, 3.7, 7.84], [0.63, 8.07, 7.38], [-6.8, 8.24, 8.31], [-9.97, 3.04, 8.1], [3.65, 9.53, 8.69], [0.68, 4.42, 9.0], [-6.92, 1.91, 9.14], [1.96, 6.72, 9.22], [-10.1, 1.46, 9.42], [-7.17, 6.75, 9.53], [-3.39, 10.13, 10.27], [-6.46, 5.14, 10.31], [1.67, 8.64, 11.15], [-7.22, 3.64, 11.24], [-6.83, 8.45, 11.53], [1.89, 3.33, 11.39], [-7.96, 0.65, 11.66], [0.81, 5.74, 11.69], [-7.08, 2.1, 12.54], [1.72, 7.18, 12.54], [3.44, 7.22, 13.38], [0.51, 2.15, 13.38], [2.03, 10.15, 13.66], [-6.77, 5.08, 13.66], [-8.29, 2.93, 13.94], [0.51, 8.01, 13.94], [-7.08, 8.05, 14.78], [1.72, 2.97, 14.78], [3.75, 9.52, 15.62], [0.82, 4.44, 15.62], [-6.88, 1.76, 15.89], [1.92, 6.83, 15.89], [-10.12, 1.51, 16.17], [-7.19, 6.59, 16.17], [-9.3, 0.0, 17.01], [-6.36, 5.08, 17.01], [1.6, 8.64, 17.85], [-7.19, 3.56, 17.85], [4.85, 8.4, 18.13], [1.92, 3.32, 18.13], [-7.98, 0.63, 18.41], [0.82, 5.71, 18.41], [-7.08, 2.1, 19.24], [1.72, 7.18, 19.24], [3.44, 7.22, 20.08], [0.51, 2.15, 20.08], [2.03, 10.15, 20.36], [-6.77, 5.08, 20.36], [-8.29, 2.93, 20.64], [0.51, 8.01, 20.64], [4.63, 8.02, 21.51], [-10.02, 2.94, 21.51], [3.69, 9.44, 22.48], [0.78, 4.42, 22.38], [-6.88, 1.74, 22.48], [1.82, 6.77, 22.48], [-10.01, 1.51, 22.96], [-7.33, 6.49, 22.8], [-10.63, 0.4, 24.67], [-6.31, 5.09, 23.64], [1.53, 8.46, 24.38], [-7.08, 3.48, 24.35], [4.54, 8.1, 24.87], [-9.64, 3.52, 24.58], [-8.81, 0.82, 27.05], [0.61, 5.59, 25.54], [-6.6, 3.22, 26.16], [1.15, 7.59, 26.03], [-7.53, 6.45, 27.16], [-2.59, 6.12, 38.0], [-3.94, 7.43, 35.61], [-2.59, 6.13, 33.06], [-3.87, 7.44, 30.59], [-2.58, 6.17, 28.11], [-1.69, 3.0, 38.0], [-3.04, 4.3, 35.61], [-1.69, 3.01, 33.06], [-3.05, 4.37, 30.62], [-1.72, 3.09, 28.25], [-4.84, 3.78, 38.0], [-6.2, 5.08, 35.61], [-4.84, 3.79, 33.06], [-6.28, 5.06, 30.62], [-4.83, 3.76, 28.29], [5.08, 10.03, 38.0], [-2.14, 1.18, 35.61], [5.08, 10.04, 33.06], [-2.18, 1.18, 30.54], [5.04, 10.09, 28.14], [-3.94, 0.66, 38.0], [-5.29, 1.96, 35.61], [-3.94, 0.66, 33.06], [-5.27, 1.9, 30.55], [-3.89, 0.63, 27.96], [-7.1, 1.44, 38.0], [-8.45, 2.74, 35.61], [-7.1, 1.44, 33.06], [-8.46, 2.73, 30.55], [-7.11, 1.37, 28.15], [-5.75, 6.9, 38.0], [4.63, 8.21, 35.61], [-5.74, 6.91, 33.06], [4.62, 8.24, 30.61], [-5.76, 6.83, 28.27], [2.82, 7.69, 38.0], [1.47, 8.99, 35.61], [2.82, 7.69, 33.06], [1.52, 9.06, 30.61], [2.86, 7.73, 28.19], [-0.33, 8.47, 38.0], [-1.69, 9.77, 35.61], [-0.33, 8.47, 33.06], [-1.78, 9.78, 30.6], [-0.34, 8.48, 28.3], [-3.49, 9.25, 38.0], [-10.71, 0.4, 35.61], [-3.49, 9.26, 33.06], [-10.69, 0.43, 30.53], [-3.48, 9.21, 28.0], [-8.0, 4.56, 38.0], [2.37, 5.87, 35.61], [-8.0, 4.57, 33.06], [2.34, 5.87, 30.59], [-8.04, 4.67, 28.14], [0.57, 5.34, 38.0], [-0.78, 6.65, 35.61], [0.57, 5.35, 33.06], [-0.77, 6.55, 30.55], [0.56, 5.23, 27.54], [-10.26, 2.22, 38.0], [0.12, 3.52, 35.61], [-10.25, 2.23, 33.06], [0.18, 3.52, 30.52], [-10.18, 2.16, 27.99]], "largest_force_eV_per_A": 0.067}, "notes_on_the_results": {"known_limit": "The crystals have begun to react or mix, which the values include, where atoms have lost at least half of their shortest bonds to their own crystal and are bonded to the other: 4 O of BaZnO₂ (from Zn to Hf) and 2 Zn of BaZnO₂ (from O to Hf). Against measurements of liquid metals on crystals with a gap, this method's works of separation did worse than predicting no change. They are those of ideal, clean faces, and can be many times the measured ones, above all on diamond, SiC and nitrides. Where a line on other endings gives only their values, their warnings weren't printed. Such an ending may have a field, charge in its bands, next to no gap or rearranged atoms, as about half of those in a test of junctions did.", "warnings": ["The slab of BaZnO₂ carries a field, by which its levels are put 0.17 eV lower at the interface than in its middle. The values are less sure for that.", "The interface has rearranged, moving an atom of O in BaZnO₂ by 2.4 Å. The work includes that, and another search could end elsewhere."]}, "run_times": ["structure search with the learned potential PET-MAD and D3 (209 atoms): 912 s on 16 vCPUs (AMD EPYC).", "r²SCAN+rVV10 potentials and edges of a bulk crystal in our DFT code (12 atoms): 10 s on 16 vCPUs (Intel Xeon).", "HSE06 band edges of a bulk crystal in our DFT code (12 atoms): 13 s on 16 vCPUs (AMD EPYC).", "r²SCAN+rVV10 relaxation of a slab in our DFT code (209 atoms): 3,280 s on 16 vCPUs (AMD EPYC).", "r²SCAN+rVV10 single point of a slab in our DFT code, 3 runs (209 atoms): 532 to 1,641 s each on 60 vCPUs (AMD EPYC, Intel Xeon).", "r²SCAN+rVV10 relaxation of a slab in our DFT code, 6 runs (65 to 209 atoms): 149 to 1,293 s each on 16 vCPUs (AMD EPYC, Intel Xeon).", "r²SCAN+rVV10 single point of a slab in our DFT code, 4 runs (65 to 144 atoms): 199 to 257 s each on 16 vCPUs (AMD EPYC)."]}